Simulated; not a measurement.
{"series": "Au in conducting borides, oxides and phosphides, between the sites", "what_changes": "the host", "about": "These values are gathered from the members' own records, and the series may have further members that aren't given here. A pair of members is compared in the methods that have both. The methods disagree on it if two put it in opposite orders, each by more than any stated margin, and it's otherwise too close to tell if one is within that margin. Signs are counted likewise. A percentage is null where the mean size is within the margin. Agreement between methods doesn't show that they're right.", "quantities": [{"quantity": "the solution energy from the guest's element, in eV", "methods_and_checks": [{"for": ["TiB₂", "ZrB₂", "NbB₂", "MoP", "TaB₂", "IrO₂"], "about": "Calculated in the DFT code at 0 K, at r²SCAN's structures, which began from a learned potential's search. The other methods are single points. These solution energies haven't been checked against measurements."}, {"for": ["RuO₂"], "about": "The other methods are single points. These solution energies haven't been checked against measurements."}], "members": [{"member": "TiB₂", "note": "In its lowest form the guest has taken a host atom's site, and pushed that atom out. Its own record lists a doubt.", "r²SCAN": 11.5, "PBEsol": 11.22, "RPBE": 11.05, "optB86b-vdW": 11.21}, {"member": "ZrB₂", "note": "In its lowest form the guest has taken a host atom's site, and pushed that atom out. Its own record lists a doubt.", "r²SCAN": 8.85, "PBEsol": 8.96, "RPBE": 8.72, "optB86b-vdW": 8.83}, {"member": "NbB₂", "note": "In its lowest form the guest has taken a host atom's site, and pushed that atom out. Its own record lists a doubt.", "r²SCAN": 8.96, "PBEsol": 9.03, "RPBE": 8.77, "optB86b-vdW": 8.83}, {"member": "MoP", "note": "In its lowest form the guest has taken a host atom's site, and pushed that atom out.", "r²SCAN": 7.34, "PBEsol": 7.11, "RPBE": 6.89, "optB86b-vdW": 7.03}, {"member": "RuO₂"}, {"member": "TaB₂", "note": "In its lowest form the guest has taken a host atom's site, and pushed that atom out. Its own record lists a doubt.", "r²SCAN": 8.91, "PBEsol": 8.94, "RPBE": 8.51, "optB86b-vdW": 8.68}, {"member": "IrO₂", "r²SCAN": 7.2, "PBEsol": 7.14, "RPBE": 6.99, "optB86b-vdW": 6.97}]}, {"quantity": "the migration barrier as an interstitial, along the easiest direction, in eV", "methods_and_checks": [{"for": ["TiB₂", "ZrB₂", "NbB₂", "MoP", "TaB₂", "IrO₂"], "about": "Calculated in the DFT code at 0 K, at r²SCAN's structures, which began from a learned potential's search. The other methods are single points. Interstitials' barriers in compounds haven't been checked against measurements."}, {"for": ["RuO₂"], "about": "The other methods are single points. Interstitials' barriers in compounds haven't been checked against measurements."}], "members": [{"member": "TiB₂", "note": "In its lowest form the guest has taken a host atom's site, and pushed that atom out. Its own record lists a doubt.", "r²SCAN": 2.81, "PBEsol": 2.89, "RPBE": 2.72, "optB86b-vdW": 2.71}, {"member": "ZrB₂", "note": "In its lowest form the guest has taken a host atom's site, and pushed that atom out. Its own record lists a doubt.", "r²SCAN": 4.91, "PBEsol": 4.73, "RPBE": 4.64, "optB86b-vdW": 4.74}, {"member": "NbB₂", "note": "In its lowest form the guest has taken a host atom's site, and pushed that atom out. Its own record lists a doubt.", "r²SCAN": 4.08, "PBEsol": 4.01, "RPBE": 3.8, "optB86b-vdW": 3.92}, {"member": "MoP", "note": "In its lowest form the guest has taken a host atom's site, and pushed that atom out.", "r²SCAN": 1.18, "PBEsol": 1.21, "RPBE": 1.24, "optB86b-vdW": 1.28}, {"member": "RuO₂"}, {"member": "TaB₂", "note": "In its lowest form the guest has taken a host atom's site, and pushed that atom out. Its own record lists a doubt.", "r²SCAN": 4.04, "PBEsol": 4.0, "RPBE": 3.78, "optB86b-vdW": 3.89}, {"member": "IrO₂", "note": "Its own record lists a doubt.", "r²SCAN": 0.07, "PBEsol": 0.05, "RPBE": 0.08, "optB86b-vdW": 0.05}]}]}